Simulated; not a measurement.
{"material": "Pbam Pb₃O₄(100) on F-43m BAs(110)", "family": "junctions of semiconductors and insulators", "design": {"substrate": "BAs", "film": "Pb3O4", "fit": 1}, "method": "One abrupt interface between two stoichiometric slabs in vacuum, at 0 K, with the film strained to the substrate. Indices are on the axes of each space group's standard setting. Each crystal was relaxed beforehand in r²SCAN+rVV10 in VASP. The learned potential PET-MAD ranked its faces and endings, and with D3 chose the arrangement, and but for magnetic metals and some other magnets set the film's thinning and inner displacements and each slab's far face, which DFT holds as they are. r²SCAN+rVV10 in our DFT code (PAW, 480 eV, dipole correction) relaxed up to 6 Å on each side of the interface, and the same atoms of each slab alone, for up to three pairs of endings. The values are those of the pair with the highest work of separation less the cost of its two cuts, which is the potential's less what the bare slabs gain in DFT. Band edges are those of the unstrained bulk crystals in HSE06, plus any spin–orbit shift from r²SCAN in VASP, lined up by the atoms' potentials in each slab's middle, and followed to the interface along any field there.", "check_against_measurements": {"summary": "The valence offsets were compared with published measurements on 103 pairs, whatever face was measured, and the conduction offsets on 40, many of them derived from measured gaps. They were 0.91 and 0.93 eV off (root mean square). Half of the valence offsets were within 0.38 eV, but 19 missed by over 1 eV, and the worst by 3.9 eV. Sorted afterwards, those with a face that is said to be made neutral by a partly filled plane, or with a warning of a field, did no better than predicting no change, and those with a gap of over 6 eV were about 1.2 eV off. The work and the dipole are unchecked. About a fifth of the library was added after this comparison: most of its magnets, ordered alloys and semimetals, every crystal of over 24 atoms, and those with Pr, Nd or a noble gas.", "properties": {"valence offset": {"bar": "missed, with a mean error in a change of 0.92 eV, against a bar of 0.35 and 1.76 for predicting no change", "least_change_taken_as_resolved": "0.95 eV"}, "conduction offset": {"bar": "missed, with a mean error in a change of 0.70 eV, against a bar of 0.35 and 1.42 for predicting no change", "least_change_taken_as_resolved": "0.95 eV"}}}, "known_limit": "Our DFT code often warns that a k-mesh, which is shifted off Γ, lacks the crystal's symmetry. For 107 bulk crystals with that warning, the HSE06 gaps were within 0.1 eV of VASP's. Its effect on the slabs is untested.", "warnings": ["Nothing tests how far the two crystals would react in time, or whether this interface could be grown. Other faces, endings or oxygen contents can give very different values."], "caution": "Some of these results are doubtful; see the notes after them.", "substrate": {"formula": "BAs", "space_group": "F-43m", "lattice_lengths_A": [4.78, 4.78, 4.78], "face": "(110)", "cells_in_the_ending": 1, "outer_planes_before_relaxing": "BAs, BAs at 1.7 Å", "on_the_relaxed_bare_face": "each element's outermost atom lies at a depth of 0.0 Å for As and 0.5 Å for B", "hse06_gap_eV": 1.75, "r2scan_rvv10_gap_without_spin_orbit_coupling_eV": 1.34, "spin_orbit_coupling_included": true, "bare_ionisation_energy_eV": 5.45, "bare_electron_affinity_eV": 3.7}, "film": {"formula": "Pb3O4", "space_group": "Pbam", "lattice_lengths_A": [6.808, 9.883, 3.439], "face": "(100)", "cells_in_the_ending": 1, "outer_planes_before_relaxing": "O₂, Pb₃ at 1.1 Å, O₂ at 2.2 Å", "on_the_relaxed_bare_face": "each element's outermost atom lies at a depth of 0.0 Å for O and 1.0 Å for Pb", "note": "The lattice lengths are the unstrained crystal's, and the bare levels the strained film's.", "hse06_gap_eV": 1.74, "r2scan_rvv10_gap_without_spin_orbit_coupling_eV": 1.23, "spin_orbit_coupling_included": true, "bare_ionisation_energy_eV": 6.61, "bare_electron_affinity_eV": 4.87}, "fit": "1 cell of Pb₃O₄(100) on 2 of BAs(110), with [001] along [1-10], in 32.3 Å² and 105 atoms; the film is strained by −1.7% and −3.3% in the plane and +1.5% along its normal", "values": {"valence_offset_eV": -1.41, "conduction_offset_eV": -1.42, "work_of_separation_J_per_m2": 2.31, "shortest_distance_across_A": 1.34, "interface_dipole_eV": -0.25, "alignment": "staggered (type II), with the lower conduction edge in Pb₃O₄ and the higher valence edge in BAs"}, "standard_errors": {"valence_offset_eV": 0.2, "conduction_offset_eV": 0.2, "interface_dipole_eV": 0.2}, "definitions": {"valence_offset_eV": "The film's valence edge less the substrate's.", "conduction_offset_eV": "The film's conduction edge less the substrate's.", "work_of_separation_J_per_m2": "The energy to part the interface into two relaxed slabs, with the film still strained.", "shortest_distance_across_A": "The shortest distance between an atom of the substrate and one of the film.", "interface_dipole_eV": "How far joining raises the film's levels against the substrate's, from where a common vacuum level puts them.", "standard_errors": "Rough allowances for tied endings, a field in a slab, charge in r²SCAN's bands or a semimetal's gap on the k-mesh. They aren't statistical, and leave out the method's own error."}, "search": ["the learned potential PET-MAD, with D3's dispersion, relaxed 32 placings, and has a work of separation of 2.43 J/m² for this one", "BAs ends, before relaxing and in one cell of its face, in BAs, BAs at 1.7 Å", "Pb₃O₄ ends, before relaxing and in one cell of its face, in O₂, Pb₃ at 1.1 Å, O₂ at 2.2 Å"], "other_endings": [], "bonding": "shortest distance across 1.34 Å (O–B, the film's atom first); contacts within 1.17 times their covalent radii and 0.7 Å of both atoms' shortest: O–B 6.2 per nm² at 1.34–1.38 Å, Pb–As 3.1 per nm² at 3.04 Å", "structure": {"cell_A": [[3.38, 0.0, 0.0], [0.0, 9.561, 0.0], [0.0, 0.0, 60.48]], "symbols": "B As B As B As B As B As B As B As B As B As B As B As B As B As B As B As B As B As B As B As B As B As B As B As B As B As B As B As B As O O Pb Pb Pb O O O O Pb Pb Pb O O O O Pb Pb Pb O O O O Pb Pb Pb O O O O Pb Pb Pb O O O O Pb Pb Pb O O O O Pb Pb Pb O O", "substrate_atoms": 56, "positions_from_the_learned_potential_A": [[1.69, 2.12, 7.3], [3.38, 1.12, 6.77], [3.38, 4.78, 8.6], [1.69, 3.61, 8.61], [1.69, 2.38, 10.31], [0.0, 1.19, 10.3], [0.0, 0.0, 11.99], [1.69, 3.59, 11.99], [1.69, 2.39, 13.68], [0.0, 1.2, 13.68], [0.0, 0.0, 15.37], [1.69, 3.59, 15.37], [1.69, 2.39, 17.06], [0.0, 1.2, 17.06], [0.0, 4.78, 18.75], [1.69, 3.59, 18.75], [1.69, 2.39, 20.44], [0.0, 1.2, 20.44], [0.0, 0.0, 22.13], [1.69, 3.59, 22.13], [1.69, 2.39, 23.82], [0.0, 1.2, 23.82], [0.0, 0.01, 25.51], [1.69, 3.58, 25.51], [1.69, 2.4, 27.21], [0.0, 1.21, 27.18], [3.38, 0.08, 29.0], [1.69, 3.55, 28.86], [1.69, 6.9, 7.3], [3.38, 5.9, 6.77], [3.38, 9.56, 8.6], [1.69, 8.39, 8.61], [1.69, 7.16, 10.31], [0.0, 5.97, 10.3], [0.0, 4.78, 11.99], [1.69, 8.37, 11.99], [1.69, 7.17, 13.68], [0.0, 5.98, 13.68], [0.0, 4.78, 15.37], [1.69, 8.37, 15.37], [1.69, 7.17, 17.06], [0.0, 5.98, 17.06], [0.0, 9.56, 18.75], [1.69, 8.37, 18.75], [1.69, 7.17, 20.44], [0.0, 5.98, 20.44], [0.0, 4.78, 22.13], [1.69, 8.37, 22.13], [1.69, 7.17, 23.82], [0.0, 5.98, 23.82], [3.38, 4.77, 25.51], [1.69, 8.37, 25.5], [1.69, 7.14, 27.17], [0.0, 5.95, 27.19], [0.01, 4.77, 28.92], [1.69, 8.42, 28.73], [0.06, 8.22, 53.71], [1.74, 5.32, 53.62], [0.06, 0.72, 52.6], [1.75, 7.26, 52.77], [0.05, 4.3, 52.56], [1.75, 9.15, 51.59], [0.06, 6.37, 51.54], [0.06, 1.6, 50.32], [1.75, 4.35, 50.22], [0.06, 8.98, 49.23], [1.75, 2.48, 49.19], [0.06, 5.54, 49.17], [1.75, 0.6, 48.16], [0.06, 3.34, 48.07], [0.06, 8.12, 46.88], [1.74, 5.38, 46.78], [0.06, 0.73, 45.8], [1.75, 7.26, 45.74], [0.05, 4.21, 45.7], [1.75, 9.13, 44.71], [0.06, 6.39, 44.62], [0.06, 1.61, 43.42], [1.75, 4.35, 43.33], [0.05, 8.99, 42.34], [1.75, 2.47, 42.29], [0.06, 5.51, 42.24], [1.75, 0.6, 41.26], [0.06, 3.34, 41.16], [0.06, 8.12, 39.97], [1.74, 5.38, 39.88], [0.06, 0.73, 38.89], [1.75, 7.26, 38.84], [0.05, 4.21, 38.79], [1.75, 9.13, 37.8], [0.06, 6.39, 37.71], [0.06, 1.61, 36.52], [1.75, 4.35, 36.42], [0.05, 9.02, 35.58], [1.75, 2.47, 35.4], [0.06, 5.54, 35.41], [1.74, 0.53, 34.44], [0.06, 3.35, 34.27], [0.01, 8.27, 32.11], [1.72, 5.26, 32.5], [1.72, 0.48, 31.9], [1.72, 6.91, 31.09], [0.03, 3.81, 31.91], [0.0, 0.82, 30.12], [0.02, 5.52, 30.13]], "relaxed_positions_A": [[1.69, 2.12, 7.3], [3.38, 1.12, 6.77], [3.38, 4.78, 8.6], [1.69, 3.61, 8.61], [1.69, 2.38, 10.31], [0.0, 1.19, 10.3], [0.0, 0.0, 11.99], [1.69, 3.59, 11.99], [1.69, 2.39, 13.68], [0.0, 1.2, 13.68], [0.0, 0.0, 15.37], [1.69, 3.59, 15.37], [1.69, 2.39, 17.06], [0.0, 1.2, 17.06], [0.0, 4.78, 18.75], [1.69, 3.59, 18.75], [1.69, 2.39, 20.44], [0.0, 1.2, 20.44], [0.0, 0.0, 22.13], [1.69, 3.59, 22.13], [1.69, 2.39, 23.82], [0.0, 1.2, 23.82], [0.0, 0.01, 25.52], [1.69, 3.59, 25.51], [1.69, 2.42, 27.24], [0.0, 1.22, 27.18], [3.39, 0.08, 29.08], [1.69, 3.65, 28.88], [1.69, 6.9, 7.3], [3.38, 5.9, 6.77], [3.38, 9.56, 8.6], [1.69, 8.39, 8.61], [1.69, 7.16, 10.31], [0.0, 5.97, 10.3], [0.0, 4.78, 11.99], [1.69, 8.37, 11.99], [1.69, 7.17, 13.68], [0.0, 5.98, 13.68], [0.0, 4.78, 15.37], [1.69, 8.37, 15.37], [1.69, 7.17, 17.06], [0.0, 5.98, 17.06], [0.0, 9.56, 18.75], [1.69, 8.37, 18.75], [1.69, 7.17, 20.44], [0.0, 5.98, 20.44], [0.0, 4.78, 22.13], [1.69, 8.37, 22.13], [1.69, 7.17, 23.82], [0.0, 5.98, 23.82], [3.38, 4.79, 25.53], [1.69, 8.37, 25.49], [1.69, 7.2, 27.2], [0.0, 6.0, 27.21], [0.0, 4.86, 29.04], [1.69, 8.47, 28.79], [0.02, 8.09, 53.67], [1.71, 5.19, 53.58], [0.03, 0.59, 52.57], [1.71, 7.13, 52.73], [0.02, 4.17, 52.52], [1.72, 9.02, 51.56], [0.02, 6.24, 51.51], [0.03, 1.47, 50.29], [1.72, 4.22, 50.19], [0.02, 8.85, 49.19], [1.71, 2.34, 49.15], [0.03, 5.41, 49.14], [1.71, 0.47, 48.13], [0.02, 3.2, 48.03], [0.02, 7.99, 46.84], [1.71, 5.25, 46.75], [0.03, 0.6, 45.76], [1.71, 7.12, 45.71], [0.02, 4.08, 45.66], [1.71, 9.0, 44.68], [0.02, 6.26, 44.58], [0.02, 1.47, 43.39], [1.72, 4.21, 43.29], [0.02, 8.86, 42.3], [1.71, 2.34, 42.26], [0.03, 5.38, 42.21], [1.71, 0.47, 41.22], [0.02, 3.2, 41.13], [0.02, 7.99, 39.93], [1.71, 5.25, 39.84], [0.03, 0.6, 38.86], [1.71, 7.12, 38.8], [0.02, 4.08, 38.76], [1.71, 9.0, 37.77], [0.02, 6.26, 37.67], [0.02, 1.47, 36.48], [1.72, 4.21, 36.39], [0.02, 8.88, 35.38], [1.71, 2.35, 35.41], [0.03, 5.36, 35.23], [1.71, 0.46, 34.44], [0.02, 3.18, 34.27], [0.01, 8.64, 32.36], [1.71, 5.11, 32.8], [1.7, 0.69, 31.96], [1.7, 7.01, 31.45], [0.01, 3.82, 31.91], [0.01, 0.9, 30.13], [0.01, 5.63, 30.19]], "largest_force_eV_per_A": 0.065}, "notes_on_the_results": {"warnings": ["In r²SCAN's narrower gaps the two crystals' bands overlap, so charge that passes between them may make the offsets too small.", "The joined cell has rearranged, moving an atom of O in Pb₃O₄ by 2.4 Å, and another search could end elsewhere."]}, "run_times": ["structure search with the learned potential PET-MAD and D3 (105 atoms): 201 s on 16 vCPUs (Intel Xeon).", "r²SCAN+rVV10 potentials and edges of a bulk crystal in our DFT code, 2 runs (2 to 14 atoms): 4 to 8 s each on 16 vCPUs (AMD EPYC).", "HSE06 band edges of a bulk crystal in our DFT code, 2 runs (2 to 14 atoms): 8 to 11 s each on 16 vCPUs (Intel Xeon).", "r²SCAN+rVV10 relaxation of a slab in our DFT code, 3 runs (49 to 105 atoms): 51 to 535 s each on 16 vCPUs (Intel Xeon).", "r²SCAN+rVV10 single point of a slab in our DFT code, 3 runs (49 to 105 atoms): 24 to 97 s each on 16 vCPUs (Intel Xeon)."]}